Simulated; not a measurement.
{"property": "nucleation of a metal on a surface: a small cluster, flat against heaped", "metal": "Mo", "atoms": 6, "substrate": "monolayer h-BN", "series": ["Mo clusters on monolayer h-BN, by the number of atoms", "Clusters of 6 atoms on monolayer h-BN, by the metal", "Clusters of 6 Mo atoms, by the substrate"], "slab": "It's one free-standing layer. Its cell has 50 atoms.", "method": "Plane-wave PAW DFT, with a dipole correction, a 2×2 k-mesh and 0.03 eV of Gaussian smearing, from which the energies are extrapolated to none. r²SCAN+rVV10 (cutoff 510 eV) chose the structures. PBEsol (510 eV) and rev-vdW-DF2 (510 eV) relaxed those again wherever they give a value, with no wider search. Each of these has its own lattice constant. HSE06+D3(BJ) (510 eV) gives single points on r²SCAN+rVV10's structures. In the DFT code each final energy had a search for lower electronic states with collinear spins, which doesn't try every magnetic order. There is no spin–orbit, zero-point or thermal term, and no vibrations were calculated. The free atom is in each method's lowest state, which needn't be the real atom's.", "search": "The learned potentials PET-MAD-S v1.6.0 and PET-OMat-S v1.0.0 (with D3) and a third one relaxed 510 random, grown and altered starts, and any that split or came within 4.3 Å of its periodic image was dropped. r²SCAN+rVV10 at 450 eV on a 1×1 k-mesh shifted off Γ began to relax 22 of their low structures, and went on with 6, of which 3 had the full settings. A potential also chose some of the relaxations' steps, but every structure here ends on DFT's own forces (at most 0.06 eV/Å, or 0.08 in the other relaxed methods).", "definitions": "A cluster is heaped if an atom sits on top of others, or stands over 1.2 Å above one and clearly further from the slab, so an upright one counts. Any other is called flat, and can be tilted, puckered or even three-dimensional. Either may be a saddle. One under which a bond of the slab has parted counts apart, as reacted. Reactions, alloying and defects weren't searched for. But for their difference, the energies are of the lower of flat and heaped, and a positive binding is a gain.", "known_errors": "This method missed our own marks against measurements. In r²SCAN+rVV10, dimers' binding on metals had a median error of 47% (0.09 eV; always guessing the measured median gives 34%), too strong in 6 of 14, with the right sign in 10 of 11 changes over 0.1 eV. Lone atoms' binding, nearly all on metals, had a median error of 26% (0.53 eV; always guessing the measured median gives 15%), too strong in 21 of 26, with the right sign in 48 of 62 changes over 0.1 eV. Whether the flat cluster of six is the lower gave the observed wetting in 50 of 59 pairs, and wrongly said 'wets' in 9 and 'does not wet' in 0, while guessing that metals alone are wetted gets 50. No nitride, silica or passivated face was among these. A search of twice the effort from another seed, on 25 random pairs of this sort, ended over 0.1 eV lower for 8 of 129 structures and as much higher for 1 (by at most 1.2 eV, or 11% of that one's binding against free atoms). It found 6 forms that the first hadn't, and missed 3. With a denser mesh (and a metal one layer thicker) or a wider sheet, the binding per atom of 12 clusters of four against free atoms moved by at most 0.09 eV (2%). Heaped less flat moved by at most 0.11 eV (10% of its mean size), but for one case whose new search missed the lowest heap, by 2.0 eV.", "doubts": ["Some of these results are doubtful; see the notes after them."], "energies_eV": {"heaped less flat, for the whole cluster (positive if flat is lower)": {"r²SCAN+rVV10": -2.6, "PBEsol": -2.92, "rev-vdW-DF2": -2.89, "HSE06+D3(BJ)": -2.13}, "binding per atom, against lone adatoms": {"r²SCAN+rVV10": 2.65, "PBEsol": 3.99, "rev-vdW-DF2": 3.62, "HSE06+D3(BJ)": 2.31}, "binding of the last atom, against a lone adatom": {"r²SCAN+rVV10": 4.35, "PBEsol": 5.72, "rev-vdW-DF2": 5.23}, "energy per atom over the bulk metal": {"r²SCAN+rVV10": 3.09, "PBEsol": 2.97, "rev-vdW-DF2": 2.88}, "binding per atom, against free atoms": {"r²SCAN+rVV10": 2.9, "PBEsol": 4.15, "rev-vdW-DF2": 3.88, "HSE06+D3(BJ)": 2.68}, "binding against two clusters, of 4 and 2 atoms": {"r²SCAN+rVV10": 5.07, "PBEsol": 5.92, "rev-vdW-DF2": 5.32, "HSE06+D3(BJ)": 4.27}, "binding against two clusters, of 3 and 3 atoms": {"r²SCAN+rVV10": 5.85, "PBEsol": 6.67, "rev-vdW-DF2": 6.38}}, "agreement_on_the_sign": {"heaped less flat, for the whole cluster (positive if flat is lower)": "all 4 methods agree", "binding per atom, against lone adatoms": "all 4 methods agree"}, "structures_in_r²SCAN+rVV10": {"surface_cell_ang": [[12.5, 0.0], [6.25, 10.82]], "flat": {"shape": "planar", "raised_atoms": 0, "distances_between_neighbours_ang": [2.16, 2.24, 2.32, 2.38, 2.46, 2.46, 2.71, 2.79, 2.8], "each_atom's_nearest_in_the_slab_ang": ["N 2.24, B 2.46", "N 2.29, B 2.57, B 2.62", "N 2.31, B 2.61, B 2.64", "N 2.21, B 2.52", "N 2.48, B 2.50", "N 2.33, B 2.62, B 2.65"], "heights_over_the_clean_slab's_highest_atom_but_H_ang": [2.56, 2.52, 2.51, 2.51, 2.62, 2.45], "largest_move_of_a_slab_atom_but_H_ang": 0.53, "bader_charge_e": 1.04, "atoms'_Hirshfeld_moments_muB": [1.3, 1.4, -1.0, -0.1, 1.0, -0.9], "moment_of_the_cell_muB": 2.0, "highest_filled_and_lowest_empty_level_on_the_mesh_from_the_vacuum_eV": [-4.59, -3.65], "binding_within_the_cluster_lifted_off_and_frozen_eV": 12.77, "binding_of_that_frozen_cluster_to_the_slab_eV": 2.02, "distance_to_its_periodic_image_ang": 7.3, "atoms_from_its_middle_ang": ["Mo 0.79 -1.66 0.03", "Mo 2.40 0.62 -0.01", "Mo 1.25 2.44 -0.02", "Mo -0.31 0.54 -0.02", "Mo -2.57 0.03 0.09", "Mo -1.56 -1.96 -0.08"], "nearest_slab_atoms_ang": ["N -0.19 0.41 -2.22", "N 1.08 -1.79 -2.19", "N 2.36 0.40 -2.29", "N 1.08 2.59 -2.32", "N -1.46 -1.80 -2.40", "B 1.08 -0.32 -2.01", "N -2.72 0.40 -2.36", "B -1.47 -0.33 -2.13", "B -0.20 1.87 -2.15", "B 2.36 1.87 -2.31", "B -0.19 -2.53 -2.28", "B -2.70 -2.50 -2.61", "B 3.59 -0.33 -2.49", "B 1.07 4.03 -2.53", "B 2.33 -2.51 -2.41", "B -3.95 -0.33 -2.57", "B -2.69 1.86 -2.46", "N -1.45 2.58 -2.42"]}, "heaped": {"shape": "three-dimensional", "raised_atoms": 3, "distances_between_neighbours_ang": [2.17, 2.24, 2.24, 2.38, 2.38, 2.53, 2.53, 2.66, 2.66, 2.79, 2.84, 2.84], "each_atom's_nearest_in_the_slab_ang": ["B 5.01", "B 3.92", "N 2.30, B 2.50", "N 2.35, B 2.61, B 2.66, B 2.66", "B 3.92", "N 2.30, B 2.50"], "heights_over_the_clean_slab's_highest_atom_but_H_ang": [5.09, 4.19, 2.48, 2.35, 4.19, 2.48], "largest_move_of_a_slab_atom_but_H_ang": 0.33, "bader_charge_e": 0.7, "atoms'_Hirshfeld_moments_muB": [0.0, 0.0, 0.0, 0.0, 0.0, 0.0], "moment_of_the_cell_muB": 0.0, "highest_filled_and_lowest_empty_level_on_the_mesh_from_the_vacuum_eV": [-3.39, -2.42], "binding_within_the_cluster_lifted_off_and_frozen_eV": 14.98, "binding_of_that_frozen_cluster_to_the_slab_eV": 2.42, "distance_to_its_periodic_image_ang": 9.7, "atoms_from_its_middle_ang": ["Mo 0.00 -0.74 1.62", "Mo 1.39 0.77 0.73", "Mo 1.09 -1.07 -0.98", "Mo 0.00 1.35 -1.11", "Mo -1.39 0.77 0.72", "Mo -1.09 -1.07 -0.98"], "nearest_slab_atoms_ang": ["N 1.26 -1.32 -3.26", "N -1.26 -1.32 -3.26", "N 0.00 0.89 -3.42", "B 1.26 0.17 -3.14", "B -1.26 0.17 -3.14", "B 0.00 2.32 -3.54", "B 0.00 -2.05 -3.30", "B -2.52 -2.03 -3.40", "B 2.52 -2.03 -3.40", "N 1.26 3.03 -3.50", "N -1.26 3.03 -3.50"]}}, "states_in_HSE06+D3(BJ)": {"flat": {"moment_of_the_cell_muB": 2.0, "highest_filled_and_lowest_empty_level_on_the_mesh_from_the_vacuum_eV": [-4.66, -3.28]}, "heaped": {"moment_of_the_cell_muB": 0.0, "highest_filled_and_lowest_empty_level_on_the_mesh_from_the_vacuum_eV": [-3.56, -2.13]}, "clean slab": {"band_edges_from_the_vacuum_on_a_3x3_mesh_through_Gamma_eV": [-6.57, -0.9]}, "D3's_part_of_heaped_less_flat_which_can_jump_with_coordination_eV": 0.79}, "lone_adatom": {"binding_against_the_free_atom_eV": {"r²SCAN+rVV10": 0.25, "PBEsol": 0.15, "rev-vdW-DF2": 0.26, "HSE06+D3(BJ)": 0.38}, "in_r²SCAN+rVV10": {"each_atom's_nearest_in_the_slab_ang": ["N 3.07, B 3.21, B 3.45, B 3.50"], "heights_over_the_clean_slab's_highest_atom_but_H_ang": [3.02], "largest_move_of_a_slab_atom_but_H_ang": 0.02, "bader_charge_e": 0.06, "atoms'_Hirshfeld_moments_muB": [5.7], "moment_of_the_cell_muB": 6.0, "highest_filled_and_lowest_empty_level_on_the_mesh_from_the_vacuum_eV": [-4.48, -1.51]}}, "free_atom's_unpaired_electrons": {"r²SCAN+rVV10": 6.0, "PBEsol": 6.0, "rev-vdW-DF2": 6.0, "HSE06+D3(BJ)": 6.0}, "bulk_metal_cohesive_energy_eV": {"r²SCAN+rVV10": 5.99, "PBEsol": 7.12, "rev-vdW-DF2": 6.76}, "clean_slab_in_r²SCAN+rVV10": {"band_edges_from_the_vacuum_on_a_3x3_mesh_through_Gamma_eV": [-6.04, -0.84]}, "other_runs": "Those of the lone adatom, the clean slab and the other references are in this pair's record of two atoms, and each smaller cluster's in its own.", "notes_on_the_results": {"doubts": ["The program questioned the state or energy of the heaped cluster in HSE06+D3(BJ) (dispersion_reference_change)."]}, "run_times": ["relaxations with a learned potential, and not DFT, 5 runs (56 atoms): 1 to 29 s each on one shared H100.", "search for a cluster's structures on the learned potential PET-MAD-S v1.6.0 (56 atoms): 646 s on 8 vCPUs (AMD EPYC).", "search for a cluster's structures on the learned potential PET-OMat-S v1.0.0 (56 atoms): 547 s on 8 vCPUs (AMD EPYC).", "r²SCAN+rVV10 points of a first look at a cluster, in the DFT code, 10 runs (56 atoms): 100 to 628 s each on 8 vCPUs (AMD EPYC, Intel Xeon).", "r²SCAN+rVV10 points of a first look at a cluster (first steps chosen on PET-MAD-S v1.6.0, corrected to them), in the DFT code, 7 runs (56 atoms): 141 to 348 s each on 8 vCPUs (AMD EPYC, Intel Xeon).", "r²SCAN+rVV10 points of a first look at a cluster (first steps chosen on PET-OMat-S v1.0.0, corrected to them), in the DFT code, 5 runs (56 atoms): 115 to 151 s each on 8 vCPUs (AMD EPYC).", "r²SCAN+rVV10 points that relax a cluster (first steps chosen on PET-MAD-S v1.6.0, corrected to them), in the DFT code, 3 runs (56 atoms): 123 to 521 s each on 8 vCPUs (AMD EPYC).", "r²SCAN+rVV10 points that relax a cluster (first steps chosen on PET-OMat-S v1.0.0, corrected to them), in the DFT code (56 atoms): 160 s on 8 vCPUs (Intel Xeon).", "r²SCAN+rVV10 points that relax a cluster, in the DFT code, 2 runs (56 atoms): 34 to 151 s each on 8 vCPUs (AMD EPYC, Intel Xeon).", "r²SCAN+rVV10 points that relax a cluster, with the search for lower states (first steps chosen on PET-MAD-S v1.6.0, corrected to them), in the DFT code (56 atoms): 208 s on 16 vCPUs (AMD EPYC).", "r²SCAN+rVV10 points that relax a cluster, with the search for lower states (first steps chosen on PET-OMat-S v1.0.0, corrected to them), in the DFT code (56 atoms): 1,688 s on 16 vCPUs (Intel Xeon).", "r²SCAN+rVV10 points that relax a cluster, with the search for lower states, in the DFT code (56 atoms): 136 s on 16 vCPUs (AMD EPYC).", "PBEsol points that relax a cluster, with the search for lower states (first steps chosen on PET-OMat-S v1.0.0, corrected to them), in the DFT code (56 atoms): 668 s on 16 vCPUs (Intel Xeon).", "rev-vdW-DF2 points that relax a cluster, with the search for lower states (first steps chosen on PET-OMat-S v1.0.0, corrected to them), in the DFT code (56 atoms): 529 s on 16 vCPUs (Intel Xeon).", "HSE06+D3(BJ) single point of a cluster on its slab, with the search for lower states, in the DFT code, 2 runs (56 atoms): 544 to 3,057 s each on 32 vCPUs (AMD EPYC, Intel Xeon).", "r²SCAN+rVV10 single points of a cluster lifted off its slab, with the search for lower states, in the DFT code, 2 runs (6 atoms): 134 to 631 s each on 8 vCPUs (AMD EPYC 9755, Intel Xeon).", "PBEsol points that relax a cluster, with the search for lower states, in the DFT code (56 atoms): 115 s on 16 vCPUs (Intel Xeon).", "rev-vdW-DF2 points that relax a cluster, with the search for lower states, in the DFT code (56 atoms): 87 s on 16 vCPUs (AMD EPYC)."]}